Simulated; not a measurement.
{"formula": "Fr2AgSbI6", "space_group": "Fm-3m", "property": "effective masses", "method": {"name": "r²SCAN+rVV10 without spin–orbit coupling or phonons, as the bare bands' conductivity masses, averaged over each edge's carriers at 300 K", "program": "The DFT code and BoltzTraP2 26.3.1", "known_error": "In our tests against HSE06 with spin–orbit coupling, r²SCAN's mean masses were 8% off for the electrons of 12 semiconductors and 13% off for the holes of nine, which were mostly too light."}, "notes": ["The distance to the next band is the least at one k-point, among the states within 0.1 eV of the edge.", "Spin–orbit coupling on its heavy atoms can change the masses markedly.", "The remaining notes are on the crystal's structure and ground state.", "Nearly all the compounds of Fr from which the hull is built are copies of like elements' compounds, so a missing competing phase is likelier than usual.", "r²SCAN+rVV10 puts Cu's and Ag's filled d levels too high, so such a compound's gap is typically 1 to 2 eV too narrow, and can close."], "structure": {"cell": {"a": 11.932}, "sites": [["Fr", "8c", 0.25, 0.25, 0.25], ["Ag", "4a", 0, 0, 0], ["Sb", "4b", 0.5, 0.5, 0.5], ["I", "24e", 0.2482, 0, 0]], "relaxed_in": "r²SCAN+rVV10", "starting_structure": "a guess, made by putting other elements into another crystal's structure, with its cell estimated from like compounds, by learned potentials and a fit to DFT's volumes"}, "values": {"electron_mass_mₑ": 0.21, "electron_density_of_states_mass_mₑ": 0.51, "effective_density_of_conduction_states_at_300_K_per_cm3": 9.3e+18, "conduction_bottom_at": "L", "distance_to_the_next_conduction_band_eV": 2.35, "hole_mass_mₑ": 0.32, "hole_density_of_states_mass_mₑ": 0.94, "effective_density_of_valence_states_at_300_K_per_cm3": 2.3e+19, "valence_top_at": "X", "distance_to_the_next_valence_band_eV": 0.79}, "ground_state": {"method": "r²SCAN+rVV10", "program": "dft", "energy_above_hull_meV_per_atom": 11, "magnetic_order": "none"}, "run_times": {"this_property": ["r²SCAN+rVV10 single point with band energies (10 atoms, 4×4×4 k-mesh, bands at 10 k-points): 67 s on 4 vCPUs (Intel Xeon).", "r²SCAN+rVV10 single point with band energies, 5 runs (10 atoms, 4×4×4 k-mesh): from 31 s (bands at 68 k-points) to 80 s (bands at 320 k-points) on 16 vCPUs (Intel Xeon), summing to 4.6 min.", "BoltzTraP2, band interpolation and Boltzmann transport (10 atoms, 2 bands, 392 irreducible k-points): 5 s on 4 vCPUs (AMD EPYC).", "Together these used 79 vCPU-minutes."]}}